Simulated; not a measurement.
{"property": "cleavage with guests", "host": "Si", "host_structure": "diamond-cubic", "plane": "(1 1 1)", "guest": "Mg on Si sites", "coverage": "1.95 per nm², which is 1 in 4 of the plane's own cells", "series": ["The cleavage of diamond-cubic Si on (1 1 1), with guests on Si sites, 1 in 4 cells", "The cleavage of diamond-cubic Si on (1 1 1), with Mg on Si sites"], "definition": "The guests lie in an ordered sheet at the cut. The work of separation is the energy to part the crystal at a cut, per unit area, and so is the sum of the two new faces' energies. The rigid one moves the two sides apart with no atom relaxed, and the traction is its slope with the opening. The relaxed work's change for each guest is the guest's energy on the new face less that in the crystal, which is the segregation energy in Rice and Wang's theory of embrittlement. A negative one weakens the crystal. The number of guests is fixed, as in a fast fracture, and every cell is neutral. The relaxed work takes them from their lowest form in the crystal to their lowest on a face, and the rigid one parts the crystal as it has relaxed around them. The rigid values are those of one cut. The cut one layer further along, or one that leaves the guests on the other half, can be weaker. Other defects of the same atoms in the crystal, such as an interstitial guest beside a vacancy, weren't searched, and may be lower. The z axis is the plane's normal, so a slab's upper face is (1 1 1).", "method": "r²SCAN in VASP 6.6.1 (a patched build), on 48 sites that are 18.8 Å thick, in a cell of 7.69 × 7.69 Å at 60°, with about 12.5 Å of vacuum once they're apart. The learned potential PET-MAD ranked the plane's cuts, of which r²SCAN's lowest was taken, and searched the clean faces for a reconstruction in this cell. It then relaxed the guest from the faces' outermost Si sites, and from each sort of Si site in the crystal, in 101 relaxations. r²SCAN relaxed the lowest forms, and every value and structure here is DFT's. In the crystal the plane's lattice and the cell's lean were held, and its height relaxed on the coarser mesh, so the traction at no opening isn't quite zero. Moments were tried with the guest in the crystal and on a face. Proposed forms in which a layer peels off, or a whole dense plane of a clean face slides onto other sites, were left out, since in a metastable crystal they begin another phase. The slab's middle, with 16 of its atoms, was held as in the crystal. The rest was relaxed on 9 k-points, and the energy is on 25 k-points, with Gaussian smearing of 0.1 eV and, where its faces differ, a dipole correction. A relaxation had that only if the slab has a gap and its two vacuum levels differ by over 1 eV. The closed cell has the same points in the plane, and its cut was opened by lengthening its third vector, with fewer points along that as it opens. All values are from plane waves to 600 eV and the PAW datasets Si and Mg. Stresses were corrected for the basis's Pulay stress. Moments, parallel on each face, were tried on the atoms that lose bonds, in the rigid cut and in any low slab with a gap under 0.6 eV. A magnetic state is given if it's over 4 meV lower, so where moments are just setting in, a traction can be too high by a few per cent of the peak. PBEsol and r²SCAN+rVV10 repeated the key energies, and the traction at r²SCAN's peak, as single points on its structures, strained to their own lattices, but for r²SCAN+rVV10, which is on r²SCAN's. HSE06 repeated the relaxed work on the unstrained structures and 4 k-points, with r²SCAN's change to the finer mesh added. The other functionals had the starting moments of r²SCAN's magnetic states, and tried no others. Bader's charges are from critic2. Its grid moves them by up to 0.07 e among the perfect crystal's like atoms, whose mean is given. In Si's buckled faces they make the raised atoms positive, though those are usually held to take the electrons, so they aren't a measure of how the dangling bonds are filled. Neighbours are listed out to 2.87 Å, or to 1.22 times the nearest one's distance if that is more, and gaps are those on the k-mesh. There is no spin–orbit coupling, zero-point motion or temperature.", "known_errors": "Values of this sort haven't been checked against measurements. In a few tests, a finer k-mesh, a thicker slab or single points in a second code, our DFT code, moved a guest's change in the relaxed work by about 0.01 eV, or under 1% of its cell's work. A harder search of 9 random cases moved none by over 0.01 eV. Those forms are included, but a face, or a guest on a site, may have a lower one too. The changes in the rigid work and the traction depend far more on the guest's form, and on how it lies to the cut: with N in AlN, two equally low forms give the first as 0.0 and −1.0 eV. ", "doubts": ["Some of these results are doubtful; see the notes after them."], "change_in_the_relaxed_work_eV_per_guest": {"r2SCAN": -2.56, "PBEsol": -2.36, "r2SCAN+rVV10": -2.59, "HSE06": -2.84}, "agreement_on_that_change": "The methods agree on the sign. They span 0.48 eV, or 19% of their mean size.", "change_in_the_relaxed_work_percent": {"r2SCAN": -26.4, "PBEsol": -26.1, "r2SCAN+rVV10": -24.5, "HSE06": -29.1}, "change_in_the_rigid_work_eV_per_guest": {"r2SCAN": -1.42, "PBEsol": -1.69, "r2SCAN+rVV10": -1.46}, "change_in_the_peak_traction_percent": {"r2SCAN": -13.5, "PBEsol": -13.8, "r2SCAN+rVV10": -13.2}, "agreement_on_the_traction's_change": "The methods agree on the sign. They span 0.6 percentage points, or 4% of their mean size.", "relaxed_work_of_separation_J_per_m2": {"with_guests": {"r2SCAN": 2.23, "PBEsol": 2.1, "r2SCAN+rVV10": 2.49, "HSE06": 2.17}, "clean": {"r2SCAN": 3.03, "PBEsol": 2.84, "r2SCAN+rVV10": 3.3, "HSE06": 3.06}}, "peak_traction_GPa": {"with_guests": {"r2SCAN": 19.2, "PBEsol": 18.4, "r2SCAN+rVV10": 19.7}, "clean": {"r2SCAN": 22.2, "PBEsol": 21.4, "r2SCAN+rVV10": 22.7}}, "cut": {"bonds_broken_in_the_cell": "4 Si–Si of 2.36 Å", "outermost_atoms": "4 Si on both faces", "gap_between_its_atomic_planes_ang": 2.36}, "perfect_crystal_r2SCAN": {"space_group": "Fd-3m (227)", "conventional_cell_to_which_the_indices_refer": {"a_ang": 5.44}, "gap_eV": 0.8, "atoms": [{"element": "Si", "neighbours_ang": "4 Si at 2.356", "bader_charge_e": 0.0}]}, "guest_in_the_crystal_r2SCAN": {"distance_from_the_cut's_middle_ang": 1.1, "neighbours_ang": "1 Si at 2.499, 3 Si at 2.589", "bader_charge_e": 1.42, "expansion_along_the_normal_ang": 0.18, "gap_eV": 0.0, "starts_on_the_coarser_mesh": [{"start": "one of the search's", "ended": "as the one given"}, {"start": "a shake of the best", "energy_eV": 0.0}], "structure": {"cell_ang": [[7.693, 0.0, 0.0], [3.847, 6.663, 0.0], [0.0, 0.0, 19.028]], "atoms_ang": ["Si 1.923 1.110 1.425", "Si 3.859 2.228 2.056", "Si 3.873 2.236 4.411", "Si 5.770 3.331 5.238", "Si 5.770 3.331 7.568", "Si 7.694 4.442 8.322", "Si 7.688 4.439 10.675", "Si 9.617 5.552 11.413", "Si 9.617 5.552 13.738", "Si 11.511 6.646 14.599", "Si 11.405 6.585 16.926", "Si 3.850 4.440 1.217", "Si 5.770 5.538 2.056", "Si 5.770 5.522 4.411", "Si 7.693 6.663 5.163", "Si 7.694 6.662 7.529", "Si 9.617 7.773 8.322", "Si 9.617 7.780 10.675", "Si 11.538 8.885 11.480", "Si 11.536 8.886 13.848", "Si 13.463 10.027 14.599", "Si 13.463 10.149 16.926", "Si 15.396 11.099 17.862", "Si 5.770 1.115 1.217", "Si 7.681 2.228 2.056", "Si 7.667 2.236 4.411", "Si 9.617 3.330 5.163", "Si 9.617 3.333 7.529", "Si 11.540 4.442 8.322", "Si 11.546 4.439 10.675", "Si 13.463 5.550 11.480", "Si 13.463 5.547 13.848", "Si 15.416 6.646 14.599", "Si 15.521 6.585 16.926", "Si 17.310 7.784 17.862", "Si 7.690 4.440 1.217", "Si 9.617 5.552 1.997", "Si 9.617 5.552 4.370", "Si 11.541 6.663 5.163", "Si 11.539 6.662 7.529", "Si 13.463 7.773 8.321", "Si 13.463 7.773 10.690", "Si 15.388 8.885 11.480", "Si 15.391 8.886 13.848", "Si 17.310 9.994 14.657", "Si 17.310 9.994 17.025", "Si 19.224 11.099 17.862", "Mg 13.463 7.773 17.954"]}}, "guest_on_a_face_r2SCAN": {"face": "upper", "height_over_the_host's_outermost_atom_ang": 0.27, "neighbours_ang": "1 Si at 2.632, 2 Si at 2.750", "bader_charge_e": 1.42, "slab_gap_eV": 0.38, "ionisation_energy_of_the_highest_filled_level_which_may_be_a_surface_state_eV": {"upper_face": 4.33, "lower_face": 5.01}, "starts_on_the_coarser_mesh": [{"start": "one of the search's", "ended": "as the one given"}, {"start": "one of the search's", "energy_eV": 0.09, "face": "upper", "height_over_the_host's_outermost_atom_ang": 0.23, "neighbours_ang": "1 Si at 2.641, 2 Si at 2.760"}, {"start": "one of the search's", "energy_eV": 0.35, "face": "upper", "height_over_the_host's_outermost_atom_ang": -0.71, "neighbours_ang": "1 Si at 2.519, 1 Si at 2.551, 1 Si at 2.610"}, {"start": "one of the search's", "energy_eV": 0.77, "face": "upper", "height_over_the_host's_outermost_atom_ang": -0.68, "neighbours_ang": "1 Si at 2.613, 2 Si at 2.636"}, {"start": "a trial of moments on the proposal", "energy_eV": 0.0}, {"start": "a trial of moments on the proposal", "energy_eV": 0.71, "face": "upper", "height_over_the_host's_outermost_atom_ang": -1.05, "neighbours_ang": "1 Si at 2.599, 2 Si at 2.711", "moment_muB": 0.0}, {"start": "a shake of the best", "energy_eV": 0.0}], "structure": {"cell_ang": [[7.693, 0.0, 0.0], [3.847, 6.663, 0.0], [0.0, 0.0, 29.0]], "atoms_ang": ["Si 1.923 0.018 6.335", "Si 3.847 1.146 5.854", "Si 3.848 2.284 9.402", "Si 5.772 3.318 10.249", "Si 5.770 3.331 12.532", "Si 7.693 4.442 13.317", "Si 7.693 4.442 15.672", "Si 9.617 5.552 16.458", "Si 9.686 5.593 18.895", "Si 11.655 6.729 19.690", "Si 12.468 7.200 21.925", "Si 3.847 3.117 7.169", "Si 5.770 4.505 7.119", "Si 5.771 5.483 9.336", "Si 7.693 6.654 10.078", "Si 7.693 6.663 12.532", "Si 9.617 7.773 13.317", "Si 9.617 7.773 15.672", "Si 11.540 8.883 16.458", "Si 11.537 8.886 18.777", "Si 13.431 10.003 19.579", "Si 13.040 9.523 21.863", "Si 14.915 10.106 23.230", "Si 5.771 0.017 6.336", "Si 7.694 1.146 5.851", "Si 7.694 2.284 9.401", "Si 9.617 3.316 10.250", "Si 9.617 3.331 12.532", "Si 11.540 4.442 13.317", "Si 11.540 4.442 15.672", "Si 13.463 5.552 16.458", "Si 13.464 5.549 18.776", "Si 15.377 6.630 19.581", "Si 14.766 6.533 21.864", "Si 16.208 7.866 23.231", "Si 7.694 3.117 7.168", "Si 9.617 4.504 7.120", "Si 9.616 5.482 9.339", "Si 11.540 6.653 10.077", "Si 11.540 6.663 12.532", "Si 13.463 7.773 13.317", "Si 13.463 7.773 15.672", "Si 15.387 8.883 16.458", "Si 15.350 8.862 18.823", "Si 17.302 9.990 19.581", "Si 16.832 9.718 21.927", "Si 18.800 10.855 22.170", "Mg 10.644 6.146 23.502"]}}, "clean_slab_r2SCAN": {"ionisation_energy_of_the_highest_filled_level_which_may_be_a_surface_state_eV": 4.97, "largest_move_from_the_crystal's_sites_ang": 1.62, "gain_over_the_plane's_own_cell_by_reconstructing_J_per_m2": 0.12}, "rigid_opening_with_guests_r2SCAN": {"columns": ["opening_ang", "energy_J_per_m2", "traction_GPa", "gap_eV", "largest_moment_muB"], "rows": ["0 | 0.0 | 0.11 | 0.0 | –", "0.25 | 0.219 | 14.8 | 0.0 | –", "0.45 | 0.562 | 18.7 | 0.0 | –", "0.59 | 0.829 | 19.2 | 0.0 | –", "0.65 | 0.945 | 19.2 | 0.0 | –", "0.9 | 1.409 | 17.6 | 0.0 | –", "1.4 | 2.153 | 11.4 | 0.0 | 0.13", "2.2 | 2.615 | 2.32 | 0.0 | 0.24", "apart | 2.749 | – | 0.0 | 0.26"]}, "rigid_opening_clean_r2SCAN": {"columns": ["opening_ang", "energy_J_per_m2", "traction_GPa", "gap_eV", "largest_moment_muB"], "rows": ["0 | 0.0 | 0.01 | 0.81 | –", "0.25 | 0.252 | 17.1 | 0.78 | –", "0.45 | 0.648 | 21.6 | 0.74 | –", "0.6 | 0.979 | 22.2 | 0.7 | –", "0.65 | 1.09 | 22.2 | 0.68 | –", "0.9 | 1.627 | 20.5 | 0.51 | –", "1.4 | 2.517 | 13.9 | 0.2 | 0.09", "2.2 | 3.052 | 2.63 | 0.53 | 0.24", "apart | 3.193 | – | 0.68 | 0.26"]}, "notes_on_the_results": {"doubts": ["The clean slab's relaxation reaches its held middle, whose bonds changed by up to 4.2% and whose forces reach 0.6 eV/Å. So a thicker slab may give a lower work."]}, "run_times": ["r²SCAN relaxation of the crystal, in VASP (2 atoms): 70 s on 16 vCPUs (AMD EPYC).", "a search of cuts and their faces on the learned potential PET-MAD (12 atoms): 92 s on 16 vCPUs (AMD EPYC).", "r²SCAN relaxation of a slab, in VASP, 2 runs (12 atoms): 86 to 318 s each on 16 vCPUs (AMD EPYC).", "r²SCAN relaxation of a slab, from a shake, in VASP (12 atoms): 446 s on 16 vCPUs (AMD EPYC).", "a search of faces in a wider cell on the learned potential PET-MAD (48 atoms): 636 s on 16 vCPUs (AMD EPYC).", "r²SCAN relaxation of a slab, in VASP, 8 runs (48 atoms): 457 to 5,622 s each on 32 vCPUs (AMD EPYC).", "r²SCAN trial of moments, in VASP, 8 runs (48 atoms): 291 to 1,443 s each on 32 vCPUs (AMD EPYC, Intel Xeon).", "r²SCAN relaxation of a slab, from a shake, in VASP, 2 runs (48 atoms): 755 to 1,065 s each on 32 vCPUs (AMD EPYC).", "a search of a guest's sites on the learned potential PET-MAD (48 atoms): 370 s on 16 vCPUs (AMD EPYC).", "r²SCAN single point of the closed cell, in VASP, 5 runs (48 atoms): 81 to 330 s each on 32 vCPUs (AMD EPYC, Intel Xeon).", "r²SCAN single point of a slab, in VASP, 6 runs (48 atoms): 177 to 1,509 s each on 32 vCPUs (AMD EPYC).", "r²SCAN single point of a partly opened cut, in VASP, 14 runs (48 atoms): 264 to 1,762 s each on 32 vCPUs (AMD EPYC, Intel Xeon).", "PBEsol relaxation of the crystal, in VASP (2 atoms): 32 s on 16 vCPUs (AMD EPYC).", "PBEsol single point of the closed cell, in VASP, 2 runs (48 atoms): 170 to 185 s each on 32 vCPUs (AMD EPYC).", "PBEsol single point of a slab, in VASP, 4 runs (48 atoms): 252 to 414 s each on 32 vCPUs (AMD EPYC).", "PBEsol single point of a partly opened cut, in VASP, 2 runs (48 atoms): 192 to 195 s each on 32 vCPUs (AMD EPYC).", "r²SCAN+rVV10 single point of the closed cell, in VASP, 2 runs (48 atoms): 170 to 332 s each on 32 vCPUs (AMD EPYC).", "r²SCAN+rVV10 single point of a slab, in VASP, 4 runs (48 atoms): 531 to 2,044 s each on 32 vCPUs (AMD EPYC).", "r²SCAN+rVV10 single point of a partly opened cut, in VASP, 2 runs (48 atoms): 390 to 404 s each on 32 vCPUs (AMD EPYC).", "HSE06 single point of the closed cell, in VASP, 2 runs (48 atoms): 252 to 360 s each on 32 vCPUs (AMD EPYC).", "HSE06 single point of a slab, in VASP, 2 runs (48 atoms): 743 to 1,228 s each on 32 vCPUs (AMD EPYC).", "r²SCAN relaxation of the crystal with its guest, in VASP (48 atoms): 427 s on 32 vCPUs (AMD EPYC).", "r²SCAN relaxation of the crystal with its guest, from a shake, in VASP (48 atoms): 476 s on 32 vCPUs (AMD EPYC)."]}